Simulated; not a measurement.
{"formula": "BaAgIn5", "space_group": "P4/mmm", "property": "plasma frequency and Fermi velocity", "method": {"name": "r²SCAN", "program": "The DFT code and BoltzTraP2 26.3.1", "known_error": "In our tests on 28 metals, its plasma frequencies missed the measured ones by 13% in the median and were mostly too high, most of all in the magnets Fe and FeSn, at 1.7 and 2.6 times the measured."}, "notes": ["BoltzTraP2 interpolated the bands from 1673 irreducible k-points. The sums over the Fermi surface are at 300 K, without spin–orbit coupling. The plasma frequency is Drude's, unscreened. All electrons are taken to have one mean free path λ, which isn't calculated. Correlations that make electrons heavier are left out."], "values": {"plasma_frequency_eV": 5.42, "rms_fermi_velocity_1e5_m_per_s": 8.15, "resistivity_times_mean_free_path_1e-16_ohm_m2": 14.8, "lowest_plasma_frequency_eV": 4.6, "highest_plasma_frequency_eV": 5.78, "resistivity_times_mean_free_path_along_best_axis_1e-16_ohm_m2": 13.4, "resistivity_times_mean_free_path_along_worst_axis_1e-16_ohm_m2": 18.7}, "structure": {"cell": {"a": 4.977, "c": 7.863}, "sites": [["Ba", "1a", 0, 0, 0], ["Ag", "1b", 0, 0, 0.5], ["In", "1c", 0.5, 0.5, 0], ["In", "4i", 0, 0.5, 0.3052]], "relaxed_in": "r²SCAN", "starting_structure": "a guess, made by putting other elements into a known structure and scaling its cell"}, "ground_state": {"method": "r²SCAN", "program": "dft", "energy_above_hull_meV_per_atom": 142, "magnetic_order": "none"}, "notes_on_the_results": {"notes": ["The plasma frequency is 5.78 eV in the ab plane and 4.60 along c, with a root mean square of 5.42. On their own k-mesh, these sums have 0.47 states per eV and atom at the Fermi level.", "The resistivity times λ is 13.4 × 10⁻¹⁶ Ω m² in the ab plane and 18.7 along c, with a harmonic mean of 14.8."]}, "run_times": {"this_property": ["r²SCAN single point with band energies, 2 runs (7 atoms, 216 k-points): 15 s (bands at 50 k-points) and 24 s (bands at 126 k-points) on 4 vCPUs (AMD EPYC).", "r²SCAN single point with band energies, 7 runs (7 atoms, 216 k-points): from 10 s (bands at 252 k-points) to 29 s (bands at 1,673 k-points) on 16 vCPUs (AMD EPYC), summing to 1.7 min.", "BoltzTraP2, band interpolation and Boltzmann transport, 5 runs (7 atoms, 4 bands): from 10 s (50 irreducible k-points) to 27 s (1,673 irreducible k-points) on 4 vCPUs (AMD EPYC), summing to 76 s.", "Together these used 35 vCPU-minutes."]}}